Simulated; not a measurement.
{"title": "Ordered monolayers of R–SH (R = ethyl) on bare Cu(111)", "method": "Plane-wave PAW DFT in VASP 6.6.1, at 0 K with no vibrations. rev-vdW-DF2 relaxed the structures, and r²SCAN+rVV10, optB88-vdW and BEEF-vdW are single points on those. The three vdW-DFs use VASP's recommended PAW datasets at 500 eV, and r²SCAN+rVV10 harder ones at 600 eV. The single points have real-space projectors, a dipole correction and on a metal a finer mesh of k-points than the relaxations. Smearing is Gaussian, of 0.15 eV on a metal and otherwise 0.03, and energies are extrapolated to none. At each density, rigid molecules with extended chains were packed from random starts, the learned potential PET-MAD-S with D3 relaxed and varied the best of those, and DFT relaxed the lowest few. The free molecule is the lowest of up to four conformers, with its chain extended.", "known_errors": "This kind of calculation missed our marks against measured monolayers, each of which was compared at its measured density, or else at the one with the lowest energy per molecule. For 33 layers the change of work function was off by 0.5 to 0.6 eV (69 to 87%, by the functional), mostly too negative, which is about as poor as guessing one value. Only 8 of those were measured from a clean face, and there rev-vdW-DF2 was off by 0.4 eV (56%). The tilts of 22 were off by 23° (109%), mostly too large. The thicknesses of 13 were off by 18%, and the densities of 18 by 19%, both mostly too small. The energies are unchecked. A second, harder search of 55 random layers found a packing over 0.1 eV lower for 3 of them, by up to 0.3 eV (16%). It moved their changes of work function, which depend strongly on the packing, by about 0.14 eV (12%) on average, and by up to 1.6 eV. Finer k-points moved 16 layers' energies by at most 0.02 eV (0.3% on average). The layer is a perfect crystal with at most three molecules in its cell, on a flat face. So small a cell can space the heads unevenly, which overstates a layer's crowding. A real layer has disordered chains, domains and pinholes, and may rebuild the face, as thiolates do on Cu, Ag and Au by binding adatoms. The search started from the stated form of the head, with acidic protons free to move, so another form may be lower. No barrier to forming the layer, or to its falling apart, was calculated. The energies leave out the entropy that a gas loses on binding, and any solvent, so they don't by themselves say which density forms. ", "face": {"name": "bare Cu(111)", "made": "The slab was cut from the bulk crystal, with 4 atomic layers. The lowest 2 are held at the bulk's places. It keeps the lattice constants of r²SCAN+rVV10, and was relaxed again in each layer's own cell."}, "molecule": {"formula": "C₂H₆S", "smiles": "SCC", "R": "ethyl"}, "equation": "R–SH → RS* + ½ H₂", "notation": "* marks what is on the face, and a negative energy is downhill from the clean face and the gas. A tilt is from the face's normal, and the thickness runs from the clean face's highest atom to each molecule's highest, both other than H, and is averaged over the cell's molecules. The change of work function is that of the vacuum level over the face, against that under the slab.", "layers": [{"molecules_per_nm²": 5.21, "area_per_molecule_Å²": 19.2, "molecules_in_the_cell": 2, "k_points": "5×10", "energy_of_the_equation_per_molecule_eV": {"rev-vdW-DF2": -1.18, "r²SCAN+rVV10": -1.4, "optB88-vdW": -1.22, "BEEF-vdW": -0.77}, "energy_per_area_in_rev-vdW-DF2_eV_per_nm²": -6.1, "change_of_work_function_eV": {"rev-vdW-DF2": -1.44, "r²SCAN+rVV10": -1.49, "optB88-vdW": -1.36, "BEEF-vdW": -1.25}, "work_function_of_the_clean_slab_eV": {"rev-vdW-DF2": 5.07, "r²SCAN+rVV10": 4.95, "optB88-vdW": 5.08, "BEEF-vdW": 4.99}, "thickness_Å": 4.1, "each_molecule's_bonds_to_the_face_Å": ["S–Cu 2.28, S–Cu 2.29", "S–Cu 2.29, S–Cu 2.33, S–Cu 2.44"], "packings_relaxed_with_the_potential": 71, "DFT's_other_packings_above_it_eV_per_molecule": [0.12]}, {"molecules_per_nm²": 4.55, "area_per_molecule_Å²": 22.0, "molecules_in_the_cell": 1, "k_points": "9×9", "energy_of_the_equation_per_molecule_eV": {"rev-vdW-DF2": -1.2, "r²SCAN+rVV10": -1.41, "optB88-vdW": -1.25, "BEEF-vdW": -0.82}, "energy_per_area_in_rev-vdW-DF2_eV_per_nm²": -5.5, "change_of_work_function_eV": {"rev-vdW-DF2": -1.28, "r²SCAN+rVV10": -1.33, "optB88-vdW": -1.32, "BEEF-vdW": -1.1}, "work_function_of_the_clean_slab_eV": {"rev-vdW-DF2": 5.07, "r²SCAN+rVV10": 4.96, "optB88-vdW": 5.1, "BEEF-vdW": 4.98}, "thickness_Å": 3.8, "each_molecule's_bonds_to_the_face_Å": ["S–Cu 2.28, S–Cu 2.28, S–Cu 2.71"], "packings_relaxed_with_the_potential": 52, "DFT's_other_packings_above_it_eV_per_molecule": [0.0, 0.01]}, {"molecules_per_nm²": 3.64, "area_per_molecule_Å²": 27.4, "molecules_in_the_cell": 1, "k_points": "7×10", "energy_of_the_equation_per_molecule_eV": {"rev-vdW-DF2": -1.18, "r²SCAN+rVV10": -1.42, "optB88-vdW": -1.21, "BEEF-vdW": -0.79}, "energy_per_area_in_rev-vdW-DF2_eV_per_nm²": -4.3, "change_of_work_function_eV": {"rev-vdW-DF2": -1.1, "r²SCAN+rVV10": -1.15, "optB88-vdW": -1.05, "BEEF-vdW": -0.93}, "work_function_of_the_clean_slab_eV": {"rev-vdW-DF2": 5.07, "r²SCAN+rVV10": 4.95, "optB88-vdW": 5.08, "BEEF-vdW": 4.98}, "thickness_Å": 3.5, "each_molecule's_bonds_to_the_face_Å": ["S–Cu 2.28, S–Cu 2.29, S–Cu 2.84"], "packings_relaxed_with_the_potential": 51, "DFT's_other_packings_above_it_eV_per_molecule": [0.03, 0.05]}], "between_the_densities": {"molecules_per_nm²_with_the_lowest_energy_per_molecule": {"rev-vdW-DF2": 4.55, "r²SCAN+rVV10": 3.64, "optB88-vdW": 4.55, "BEEF-vdW": 4.55}, "one_density_is_within_0.05_eV_of_the_lowest_in_every_method": true, "energy_of_each_added_molecule_eV": {"from 3.64 to 4.55 per nm²": {"rev-vdW-DF2": -1.3, "r²SCAN+rVV10": -1.4, "optB88-vdW": -1.4, "BEEF-vdW": -0.9}, "from 4.55 to 5.21 per nm²": {"rev-vdW-DF2": -1.0, "r²SCAN+rVV10": -1.4, "optB88-vdW": -1.0, "BEEF-vdW": -0.5}}, "note": "An added molecule's energy is a small difference between two layers, which magnifies their errors several times."}, "structure_of_one_layer": {"molecules_per_nm²": 4.55, "cell_Å": [[5.035, 0.0, 0.0], [2.518, 4.36, 0.0], [0.0, 0.0, 30.0]], "atoms_Å": ["Cu 3.78 3.63 1.00 held", "Cu 5.04 2.91 3.06 held", "Cu 6.29 2.18 5.18", "Cu 2.50 1.48 7.28", "Cu 2.52 1.45 1.00 held", "Cu 3.78 0.73 3.06 held", "Cu 5.04 0.02 5.13", "Cu 3.77 3.66 7.13", "Cu 6.29 3.63 1.00 held", "Cu 2.52 2.91 3.06 held", "Cu 3.78 2.18 5.12", "Cu 5.06 1.50 7.30", "Cu 5.04 1.45 1.00 held", "Cu 1.26 0.73 3.06 held", "Cu 2.52 0.02 5.12", "Cu 6.30 3.65 7.17", "S 1.25 -3.21 9.14", "C 0.98 -1.80 10.33", "C -0.39 -1.93 10.98", "H 1.79 -1.88 11.07", "H 1.10 -0.85 9.79", "H -0.49 -2.89 11.51", "H -1.17 -1.88 10.21", "H -0.55 -1.11 11.69"]}, "run_times": ["rev-vdW-DF2 relaxation of a molecule in VASP, with the learned potential PET-MAD-S choosing the steps, 3 runs (2 to 9 atoms): 160 to 535 s each on 8 vCPUs (AMD EPYC, Intel Xeon).", "single points of a molecule in VASP, in rev-vdW-DF2, optB88-vdW, BEEF-vdW, 2 runs (2 to 9 atoms): 206 to 409 s each on 8 vCPUs (AMD EPYC).", "single points of a molecule in VASP, in r²SCAN+rVV10, 2 runs (2 to 9 atoms): 183 to 461 s each on 8 vCPUs (AMD EPYC).", "search over packings with the learned potential PET-MAD-S and D3 (44 atoms): 264 s on 32 vCPUs (AMD EPYC).", "rev-vdW-DF2 relaxation in VASP, with the learned potential PET-MAD-S choosing the steps, 17 runs (16 to 44 atoms): 489 to 2,618 s each on 16 vCPUs (AMD EPYC).", "single points in VASP, in rev-vdW-DF2, optB88-vdW, BEEF-vdW, 8 runs (16 to 44 atoms): 885 to 2,379 s each on 16 vCPUs (AMD EPYC).", "single points in VASP, in r²SCAN+rVV10, 6 runs (16 to 44 atoms): 1,037 to 2,318 s each on 32 vCPUs (AMD EPYC, Intel Xeon).", "single points in VASP, in rev-vdW-DF2, with spin, 3 runs (24 to 44 atoms): 637 to 1,269 s each on 16 vCPUs (AMD EPYC).", "search over packings with the learned potential PET-MAD-S and D3, 2 runs (24 to 28 atoms): 109 to 134 s each on 16 vCPUs (AMD EPYC)."]}